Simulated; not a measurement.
{"material": "P-3m1 Cs₂PtC₂(11-20) on Pnma Ca₂Sn(100)", "family": "junctions of semiconductors and insulators", "design": {"substrate": "Ca2Sn", "film": "Cs2PtC2", "fit": 1}, "method": "One abrupt interface between two stoichiometric slabs in vacuum, at 0 K, with the film strained to the substrate. Indices are on the axes of each space group's standard setting. Each crystal was relaxed beforehand in r²SCAN+rVV10 in VASP. The learned potential PET-MAD ranked its faces and endings, and with D3 chose the arrangement, and but for magnetic metals and some other magnets set the film's thinning and inner displacements and each slab's far face, which DFT holds as they are. r²SCAN+rVV10 in our DFT code (PAW, 480 eV, dipole correction) relaxed up to 6 Å on each side of the interface, and the same atoms of each slab alone, for up to three pairs of endings. The values are those of the pair with the highest work of separation less the cost of its two cuts, which is the potential's less what the bare slabs gain in DFT. Band edges are those of the unstrained bulk crystals in HSE06, plus any spin–orbit shift from r²SCAN in VASP, lined up by the atoms' potentials in each slab's middle, and followed to the interface along any field there.", "check_against_measurements": {"summary": "The valence offsets were compared with published measurements on 103 pairs, whatever face was measured, and the conduction offsets on 40, many of them derived from measured gaps. They were 0.91 and 0.93 eV off (root mean square). Half of the valence offsets were within 0.38 eV, but 19 missed by over 1 eV, and the worst by 3.9 eV. Sorted afterwards, those with a face that is said to be made neutral by a partly filled plane, or with a warning of a field, did no better than predicting no change, and those with a gap of over 6 eV were about 1.2 eV off. The work and the dipole are unchecked. About a fifth of the library was added after this comparison: most of its magnets, ordered alloys and semimetals, every crystal of over 24 atoms, and those with Pr, Nd or a noble gas.", "properties": {"valence offset": {"bar": "missed, with a mean error in a change of 0.92 eV, against a bar of 0.35 and 1.76 for predicting no change", "least_change_taken_as_resolved": "0.95 eV"}, "conduction offset": {"bar": "missed, with a mean error in a change of 0.70 eV, against a bar of 0.35 and 1.42 for predicting no change", "least_change_taken_as_resolved": "0.95 eV"}}}, "warnings": ["Nothing tests how far the two crystals would react in time, or whether this interface could be grown. Other faces, endings or oxygen contents can give very different values."], "caution": "Some of these results are doubtful; see the notes after them.", "substrate": {"formula": "Ca2Sn", "space_group": "Pnma", "lattice_lengths_A": [7.907, 5.04, 9.531], "face": "(100)", "cells_in_the_ending": 1, "outer_planes_before_relaxing": "Ca, Ca at 1.1 Å, Sn₂ at 1.8 Å, Ca at 2.5 Å", "on_the_relaxed_bare_face": "each element's outermost atom lies at a depth of 0.0 Å for Ca and 1.1 Å for Sn", "hse06_gap_eV": 0.38, "r2scan_rvv10_gap_without_spin_orbit_coupling_eV": 0.31, "spin_orbit_coupling_included": true, "bare_ionisation_energy_eV": 2.45, "bare_electron_affinity_eV": 2.07}, "film": {"formula": "Cs2PtC2", "space_group": "P-3m1", "lattice_lengths_A": [5.638, 5.638, 5.199], "face": "(11-20)", "cells_in_the_ending": 1, "outer_planes_before_relaxing": "Cs₂PtC₂, Cs₂PtC₂ at 2.8 Å", "on_the_relaxed_bare_face": "each element's outermost atom lies at a depth of 0.0 Å for Cs, 0.3 Å for C and 0.3 Å for Pt", "note": "The lattice lengths are the unstrained crystal's, and the bare levels the strained film's.", "hse06_gap_eV": 1.51, "r2scan_rvv10_gap_without_spin_orbit_coupling_eV": 1.31, "spin_orbit_coupling_included": true, "bare_ionisation_energy_eV": 2.65, "bare_electron_affinity_eV": 1.14}, "fit": "1 cell of Cs₂PtC₂(11-20) on 1 of Ca₂Sn(100), with [0001] along [010], in 48.0 Å² and 76 atoms; the film is strained by −2.4% and −3.0% in the plane and +2.6% along its normal", "values": {"valence_offset_eV": -1.4, "conduction_offset_eV": -0.26, "work_of_separation_J_per_m2": 0.77, "shortest_distance_across_A": 2.58, "interface_dipole_eV": -1.2, "alignment": "staggered (type II), with the lower conduction edge in Cs₂PtC₂ and the higher valence edge in Ca₂Sn"}, "standard_errors": {}, "definitions": {"valence_offset_eV": "The film's valence edge less the substrate's.", "conduction_offset_eV": "The film's conduction edge less the substrate's.", "work_of_separation_J_per_m2": "The energy to part the interface into two relaxed slabs, with the film still strained.", "shortest_distance_across_A": "The shortest distance between an atom of the substrate and one of the film.", "interface_dipole_eV": "How far joining raises the film's levels against the substrate's, from where a common vacuum level puts them."}, "search": ["the learned potential PET-MAD, with D3's dispersion, relaxed 32 placings, and has a work of separation of 0.89 J/m² for this one", "Ca₂Sn ends, before relaxing and in one cell of its face, in Ca, Ca at 1.1 Å, Sn₂ at 1.8 Å, Ca at 2.5 Å", "Cs₂PtC₂ ends, before relaxing and in one cell of its face, in Cs₂PtC₂, Cs₂PtC₂ at 2.8 Å"], "other_endings": [], "bonding": "shortest distance across 2.58 Å (C–Ca, the film's atom first); contacts within 1.17 times their covalent radii and 0.7 Å of both atoms' shortest: C–Ca 8.3 per nm² at 2.58–2.80 Å, Pt–Sn 2.1 per nm² at 2.99 Å, Cs–Ca 2.1 per nm² at 3.40 Å, Pt–Ca 2.1 per nm² at 3.41 Å, Cs–Sn 2.1 per nm² at 3.90 Å", "structure": {"cell_A": [[5.04, 0.0, 0.0], [0.0, 9.531, 0.0], [0.0, 0.0, 60.48]], "symbols": "Ca Ca Sn Sn Ca Ca Ca Ca Sn Sn Ca Ca Ca Ca Sn Sn Ca Ca Ca Ca Sn Sn Ca Ca Ca Ca Sn Sn Ca Ca Ca Ca Sn Sn Ca Ca Cs Cs Pt C C Cs Cs Pt C C Cs Cs Pt C C Cs Cs Pt C C Cs Cs Pt C C Cs Cs Pt C C Cs Cs Pt C C Cs Cs Pt C C", "substrate_atoms": 36, "positions_from_the_learned_potential_A": [[1.26, 7.79, 7.77], [1.26, 4.0, 8.25], [3.78, 5.95, 8.9], [1.26, 1.11, 9.31], [3.78, 9.01, 10.01], [3.79, 3.03, 10.89], [1.26, 6.54, 11.35], [1.26, 0.69, 12.45], [3.78, 8.49, 13.16], [1.26, 3.72, 13.16], [3.78, 5.44, 13.89], [3.78, 1.75, 14.96], [1.26, 7.78, 15.32], [1.26, 4.09, 16.38], [3.78, 5.81, 17.11], [1.26, 1.04, 17.12], [3.78, 8.85, 17.85], [3.78, 3.01, 18.91], [1.26, 6.52, 19.27], [1.26, 0.68, 20.33], [3.78, 8.49, 21.06], [1.26, 3.72, 21.07], [3.78, 5.44, 21.8], [3.78, 1.75, 22.86], [1.26, 7.78, 23.22], [1.26, 4.09, 24.29], [3.78, 5.81, 25.02], [1.26, 1.04, 25.02], [3.78, 8.81, 25.81], [3.78, 2.98, 26.71], [1.23, 6.49, 27.27], [1.28, 0.5, 28.16], [3.81, 8.47, 29.11], [1.25, 3.62, 28.81], [3.68, 5.36, 29.88], [3.84, 2.13, 30.25], [1.54, 5.81, 52.71], [0.03, 2.15, 52.71], [3.29, 8.76, 52.17], [1.4, 8.79, 52.18], [0.15, 8.71, 52.18], [1.74, 0.83, 49.5], [4.7, 7.09, 49.51], [3.26, 3.95, 49.91], [1.37, 4.0, 49.88], [0.12, 3.91, 49.88], [1.78, 5.51, 46.75], [4.62, 2.36, 46.75], [3.21, 8.7, 46.75], [1.32, 8.71, 46.75], [0.06, 8.69, 46.75], [1.78, 0.74, 43.86], [4.62, 7.12, 43.86], [3.21, 3.94, 43.86], [1.32, 3.95, 43.86], [0.06, 3.92, 43.86], [1.78, 5.51, 40.97], [4.62, 2.36, 40.96], [3.21, 8.7, 40.97], [1.32, 8.71, 40.97], [0.06, 8.69, 40.96], [1.78, 0.74, 38.07], [4.62, 7.12, 38.07], [3.21, 3.94, 38.08], [1.32, 3.95, 38.07], [0.06, 3.92, 38.07], [1.89, 5.45, 35.26], [4.55, 2.39, 35.13], [3.15, 8.71, 35.23], [1.25, 8.69, 35.26], [0.0, 8.72, 35.27], [1.55, 0.47, 32.41], [4.59, 6.96, 32.71], [1.27, 3.86, 31.7], [4.42, 3.86, 32.03], [3.16, 3.89, 32.04]], "relaxed_positions_A": [[1.26, 7.79, 7.77], [1.26, 4.0, 8.25], [3.78, 5.95, 8.9], [1.26, 1.11, 9.31], [3.78, 9.01, 10.01], [3.79, 3.03, 10.89], [1.26, 6.54, 11.35], [1.26, 0.69, 12.45], [3.78, 8.49, 13.16], [1.26, 3.72, 13.16], [3.78, 5.44, 13.89], [3.78, 1.75, 14.96], [1.26, 7.78, 15.32], [1.26, 4.09, 16.38], [3.78, 5.81, 17.11], [1.26, 1.04, 17.12], [3.78, 8.85, 17.85], [3.78, 3.01, 18.91], [1.26, 6.52, 19.27], [1.26, 0.68, 20.33], [3.78, 8.49, 21.06], [1.26, 3.72, 21.07], [3.78, 5.44, 21.8], [3.78, 1.75, 22.86], [1.26, 7.78, 23.22], [1.26, 4.09, 24.29], [3.78, 5.81, 25.02], [1.26, 1.04, 25.02], [3.77, 8.83, 25.83], [3.76, 3.02, 26.72], [1.19, 6.48, 27.28], [1.24, 0.55, 28.2], [3.76, 8.49, 29.17], [1.21, 3.65, 28.84], [3.62, 5.36, 29.91], [3.83, 2.2, 30.27], [1.66, 5.76, 52.71], [0.15, 2.1, 52.71], [3.41, 8.7, 52.17], [1.51, 8.73, 52.17], [0.26, 8.66, 52.18], [1.85, 0.78, 49.5], [4.82, 7.03, 49.51], [3.38, 3.9, 49.91], [1.48, 3.95, 49.88], [0.23, 3.86, 49.87], [1.9, 5.46, 46.75], [4.74, 2.31, 46.75], [3.33, 8.65, 46.75], [1.43, 8.66, 46.75], [0.18, 8.64, 46.75], [1.9, 0.69, 43.86], [4.74, 7.07, 43.85], [3.33, 3.89, 43.86], [1.43, 3.9, 43.86], [0.18, 3.87, 43.86], [1.9, 5.46, 40.97], [4.74, 2.31, 40.96], [3.33, 8.65, 40.97], [1.43, 8.66, 40.96], [0.18, 8.64, 40.96], [1.9, 0.69, 38.07], [4.74, 7.07, 38.07], [3.33, 3.89, 38.07], [1.43, 3.9, 38.07], [0.18, 3.87, 38.07], [2.1, 5.38, 35.19], [4.57, 2.38, 35.1], [3.26, 8.65, 35.24], [1.36, 8.64, 35.27], [0.11, 8.66, 35.26], [1.72, 0.57, 32.46], [5.04, 6.99, 32.54], [1.24, 3.85, 31.83], [4.39, 3.88, 32.15], [3.13, 3.9, 32.16]], "largest_force_eV_per_A": 0.035}, "notes_on_the_results": {"warnings": ["In the slab of Cs₂PtC₂, the elements' potentials have shifted from the bulk's by amounts that differ by 0.30 eV, and their mean places its edges.", "The joined cell has rearranged, moving an atom of Pt in Cs₂PtC₂ by 2.1 Å, and another search could end elsewhere."]}, "run_times": ["structure search with the learned potential PET-MAD and D3 (76 atoms): 215 s on 16 vCPUs (AMD EPYC).", "r²SCAN+rVV10 potentials and edges of a bulk crystal in our DFT code, 2 runs (5 to 12 atoms): 6 to 7 s each on 16 vCPUs (AMD EPYC).", "HSE06 band edges of a bulk crystal in our DFT code, 2 runs (5 to 12 atoms): 8 to 13 s each on 16 vCPUs (AMD EPYC).", "r²SCAN+rVV10 relaxation of a slab in our DFT code, 3 runs (36 to 76 atoms): 23 to 782 s each on 16 vCPUs (AMD EPYC, Intel Xeon).", "r²SCAN+rVV10 single point of a slab in our DFT code, 3 runs (36 to 76 atoms): 22 to 87 s each on 16 vCPUs (Intel Xeon)."]}